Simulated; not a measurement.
{"series": "Paramagnetic pairs with an interstitial Si in silicon, at the charge +1", "what_changes": "its partner (a small v is a vacancy)", "about": "These values are gathered from the members' own records, and the series may have further members that aren't given here. A pair of members is compared in the methods that have both. The methods disagree on it if two put it in opposite orders, each by more than any stated margin, and it's otherwise too close to tell if one is within that margin. Signs are counted likewise. A percentage is null where the mean size is within the margin. Agreement between methods doesn't show that they're right.", "quantities": [{"quantity": "the principal hyperfine coupling of ²⁹Si, for the shell and along the axis where it's largest in HSE06, in MHz", "methods_and_checks": ["These are calculated by DFT in VASP, in HSE06, a dielectric-dependent PBE0, r²SCAN and PBEsol, all at HSE06's static structure, with no spin–orbit coupling. Even in the hybrids, a small isotropic part can be off by tens of per cent or more for that reason, as each record's tests on radicals show. Each cell has one k-point. For the same spin density a coupling goes as 1/S. Against measured couplings, HSE06's median error in size was 7% for nuclei other than transition-metal guests' own, which passed our check, and 39% for those, which missed it: d³ and d⁵ ions were too small, and the d⁷ and d⁸ ions of Co, Ni and Cu too large."], "members": [{"member": "Ge_Si, S = 1/2", "note": "never the lowest charge. In PBEsol this coupling differs between the one k-point and a mesh by 17% of the larger.", "HSE06": -135.0, "DD-PBE0": -111.0, "r²SCAN": -136.0, "PBEsol": -89.9}, {"member": "Sn_Si, S = 1/2", "note": "never the lowest charge. In PBEsol this coupling differs between the one k-point and a mesh by 18% of the larger.", "HSE06": -132.0, "DD-PBE0": -107.0, "r²SCAN": -135.0, "PBEsol": -85.0}], "agreement": {"margin": 1.0, "all methods": {"on_each_member's_sign": {"agree": 2, "disagree": 0}, "on_each_pair's_order": {"agree": 0, "disagree": 0, "too_close_to_tell": 1}}, "DD-PBE0 against HSE06": {"on_each_member's_sign": {"agree": 2, "disagree": 0}, "on_each_pair's_order": {"agree": 1, "disagree": 0}, "mean_difference": 24.5, "mean_absolute_difference_as_percent_of_the_mean_size": 18.4, "mean_absolute_difference_in_changes_between_members_as_percent_of_their_mean_size": 33.3}, "r²SCAN against HSE06": {"on_each_member's_sign": {"agree": 2, "disagree": 0}, "on_each_pair's_order": {"agree": 0, "disagree": 0, "too_close_to_tell": 1}, "mean_difference": -2.0, "mean_absolute_difference_as_percent_of_the_mean_size": 1.5, "mean_absolute_difference_in_changes_between_members_as_percent_of_their_mean_size": 66.7}, "PBEsol against HSE06": {"on_each_member's_sign": {"agree": 2, "disagree": 0}, "on_each_pair's_order": {"agree": 1, "disagree": 0}, "mean_difference": 46.0, "mean_absolute_difference_as_percent_of_the_mean_size": 34.5, "mean_absolute_difference_in_changes_between_members_as_percent_of_their_mean_size": 63.3}}}]}